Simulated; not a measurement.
{"formula": "Y5PSe5", "space_group": "C2/m", "property": "plasma frequency and Fermi velocity", "method": {"name": "r²SCAN+rVV10", "program": "The DFT code and BoltzTraP2 26.3.1", "known_error": "In our tests on 28 metals, its plasma frequencies missed the measured ones by 13% in the median and were mostly too high, most of all in the magnets Fe and FeSn, at 1.7 and 2.6 times the measured."}, "notes": ["BoltzTraP2 interpolated the bands from 239 irreducible k-points. The sums over the Fermi surface are at 300 K, without spin–orbit coupling. The plasma frequency is Drude's, unscreened. All electrons are taken to have one mean free path λ, which isn't calculated. Correlations that make electrons heavier are left out."], "structure": {"cell": {"a": 12.8, "b": 5.703, "c": 8.048, "beta": 108.42}, "sites": [["Y", "2a", 0, 0, 0], ["Y", "4i", 0.3397, 0, 0.6725], ["Y", "4i", 0.3421, 0, 0.1683], ["P", "2b", 0, 0.5, 0], ["Se", "2d", 0, 0.5, 0.5], ["Se", "4i", 0.1682, 0, 0.8332], ["Se", "4i", 0.1693, 0, 0.3347]], "relaxed_in": "r²SCAN+rVV10", "starting_structure": "a guess, made by putting other elements into another crystal's structure, and relaxing or resizing it with learned potentials"}, "values": {"plasma_frequency_eV": 3.61, "rms_fermi_velocity_1e5_m_per_s": 6.73, "resistivity_times_mean_free_path_1e-16_ohm_m2": 26.2, "lowest_plasma_frequency_eV": 3.1, "highest_plasma_frequency_eV": 4.04, "resistivity_times_mean_free_path_along_best_axis_1e-16_ohm_m2": 22.1, "resistivity_times_mean_free_path_along_worst_axis_1e-16_ohm_m2": 32.6}, "ground_state": {"method": "r²SCAN+rVV10", "program": "dft", "energy_above_hull_meV_per_atom": 0, "magnetic_order": "none"}, "notes_on_the_results": {"notes": ["The plasma frequency is 4.04 eV along b, 3.63 at 15° from the normal to the ab plane and 3.10 at 15° from a, with a root mean square of 3.61. On their own k-mesh, these sums have 0.28 states per eV and atom at the Fermi level.", "The resistivity times λ is 22.1 × 10⁻¹⁶ Ω m² along b, 26.0 at 9° from the normal to the ab plane and 32.6 at 9° from a, with a harmonic mean of 26.2."]}, "run_times": {"this_property": ["r²SCAN+rVV10 single point with band energies, 3 runs (11 atoms, 200 k-points): from 16 s (bands at 86 k-points) to 20 s (bands at 320 k-points) on 16 vCPUs (AMD EPYC), summing to 56 s.", "BoltzTraP2, band interpolation and Boltzmann transport, 2 runs (11 atoms, 5 bands): 4 s (86 irreducible k-points) and 5 s (239 irreducible k-points) on 4 vCPUs (AMD EPYC).", "Together these used 16 vCPU-minutes."]}}